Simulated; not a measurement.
{"series": "Thermal ALD on Ir(111) from IrF6", "what_changes": "the co-reactant", "about": "These values are gathered from the members' own records, and the series may have further members that aren't given here. A pair of members is compared in the methods that have both. The methods disagree on it if two put it in opposite orders, each by more than any stated margin, and it's otherwise too close to tell if one is within that margin. Signs are counted likewise. A percentage is null where the mean size is within the margin. Agreement between methods doesn't show that they're right.", "quantities": [{"quantity": "the lowest temperature at which the film grows, limited or not, in K", "methods_and_checks": ["Our own mean-field simulations of thermal ALD on one face of the film, every 25 °C from 50 to 650 °C, with rate constants from plane-wave DFT: rev-vdW-DF2's structures and vibrations, and each functional's single points. Doses are 10 Pa of the precursor for 2 s and 100 Pa of each co-reactant for 10 s. optB88-vdW is close kin to rev-vdW-DF2, and RPBE has no dispersion, which can give a molecule a false barrier to landing. The model has only the film's own surface and buries free carbon only where a quantity says so, so it can miss the decomposition that ends a real window. It assumes that by-products never return, so that an uphill cycle can run, that a dose of Si or B limits itself, and that just one layer of a compound film can react in a cycle, and mixes freely. It also assumes that H and a co-reactant's own species don't crowd the precursor's, though in DFT's layers they do. Many windows rest on that, so a note gives rev-vdW-DF2's value with shared crowding where it differs. Each cycle has its own list of steps, whose choice can change a carbon-bearing precursor's growth hundreds of times, and decide whether there is any. A full layer can jam, since a step's products need their whole size in it, which can give a false lack of growth. Growth can be very sensitive to those sizes: making one residue 7% smaller cut one cycle's a hundredfold, and giving fragments that differ only in H their own sizes, in place of one, moved some onsets by over 200 K, in several functionals alike. Growth counts as the film's where it's near its composition, the precursor doesn't go on depositing with its residues, and no one foreign solid stays favoured, with over one atom a nm² of its foreign elements on the face, through all the doses (in unlimited growth, the precursor's) of the last cycle, or of most of the last ones where they swing. One usually is after some dose, so a real film may be impure. Growth doesn't count as self-limited where a longer dose of the precursor, or of a co-reactant with Al or Zn, was found to raise the deposit steeply, to several layers. All four functionals put every checked deposition from a halide, a carbonyl or RuO4 too far uphill, by about half of its enthalpy's mean size, so a lack of growth, or etching, may be false even where they agree. This model missed our pass mark against published processes (70% of each outcome right, and temperatures within 50 K, better than guessing their median and 75% in order). So did an earlier version, whose cases guided its changes. It ran at its own doses, on flat faces, and is fitted to no case, but wasn't built blind to any. Growth counted, self-limited or not, at any temperature that the paper tried, unless one foreign solid stayed favoured. The figures are rev-vdW-DF2's. Its new cases are too few for a pass. Of 6 processes that grew the metal, it grew it in 3, but all of those are just old cases with one more dose. In 6 that grew an oxide or a nitride, it grew no metal, but nothing else either. For 7 precursors, its temperatures of decomposition were a mean 219 K from the published ones (42% of the absolute temperature; +162 K with its sign), or 120 K (23%; +40 K) if their carbon can become graphite, against 85 K for guessing their median. Many of the published ones are only upper bounds, and one is disputed. On the old cases, which are no test of the changes, it grew the metal in 19 of the 24 that did (RPBE in 4, and rev-vdW-DF2 in 2 if every adsorbate crowds every other), and wrongly in 3 of the 11 that didn't. It was off by 78 K (16%; +58 K) in 18 lowest reported temperatures of growth, against 47 K for guessing, and by 267 K (50%; +255 K) in 8 of decomposition, or 126 K (24%; +37 K) with graphite, against 86 K. Temperatures outside 50 to 650 °C count as those ends, and without graphite 9 of the 15 precursors didn't decompose below 650 °C. Most of the processes that grew the metal burn the ligands of Ru, Rh or Ir, and none confirms the model's growth from a chloride, or of a silicide or an aluminide. The model also missed our pass mark on published processes for Co, Cu, Ni, Pt, W and four nitrides, with no silicide or aluminide among them. They were listed beforehand, but the model was then changed after runs on closely related cycles, and a few weren't calculated. In rev-vdW-DF2 it grew the metal in 13 of 15 that did (7 if every adsorbate crowds every other, and 4 in RPBE), though two of those were only a Cu precursor's own decomposition. The count stayed at 13 until more of nitrogen's steps were added, which made it 14, but that came after these results had been seen, so the gain is no test. It grew the metal in just 2 of 12 more that had been set aside as poorer tests. It grew a conducting nitride in 2 of 10 that did, and only from 450 °C. Of 28 that gave an oxide, another nitride or nothing, it wrongly grew the conductor in 11 (4 with that crowding), and nothing in 14. With O₂ or O₃ as the only co-reactant, all 12 processes of Co, Cu, Ni and W really gave oxides, but it gave the metal in 7. It was off by a mean 122 K (23% of the absolute temperature; +89 K with its sign) in 11 lowest reported temperatures of growth, most of all on the nitrides, against 79 K for guessing their median. In 11 temperatures of decomposition, many only bounds and none on Cu or Ni, it was off by 264 K (51%; +264 K), or 135 K (26%; +84 K) with graphite, against 66 K. Those figures count as 650 °C the 2 that didn't grow below that, and the 7 that didn't decompose (1 with graphite)."], "members": [{"member": "(CH3)2NNH2", "note": "None up to 923 K in rev-vdW-DF2, r²SCAN+rVV10, optB88-vdW and RPBE. With shared crowding, 823 K. The cycles already deposit from 798 K in rev-vdW-DF2 (solid C), 873 K in r²SCAN+rVV10 (solid C) and 798 K in optB88-vdW (solid C), and only the favouring of that solid keeps this from counting. How much of it would form wasn't calculated. Up to 400 °C the film is etched as IrF4 in only some functionals (325 to 400 °C in RPBE), so that may be their error."}, {"member": "(CH3)3CNH2", "note": "None up to 923 K in rev-vdW-DF2, r²SCAN+rVV10, optB88-vdW and RPBE. Up to 400 °C the film is etched as IrF4 in only some functionals (325 to 400 °C in RPBE), so that may be their error."}, {"member": "AlH3(N(CH3)3)", "note": "None up to 923 K in rev-vdW-DF2, r²SCAN+rVV10, optB88-vdW and RPBE. With shared crowding, 723 K. AlF or AlF3 leaves as fast as its vapour pressure in the model allows at 275 and 350 to 475 °C in rev-vdW-DF2; 425 and 500 to 650 °C in r²SCAN+rVV10; 250, 350 and 400 to 550 °C in optB88-vdW; 150 to 250 °C in RPBE. That rate is an upper bound, and the pressure can be several powers of ten off, so any etching, onset or end of growth there is unsure. Up to 400 °C the film is etched as IrF4 in only some functionals (400 °C in RPBE), so that may be their error."}, {"member": "B2H6", "note": "With shared crowding, 648 K. The cycles already deposit from 423 K in optB88-vdW (solid IrB), and only the favouring of that solid keeps this from counting. How much of it would form wasn't calculated. At 350 °C rev-vdW-DF2 favours solid B after B2H6, by 2.83 eV an atom. The model keeps such atoms on top, for another dose to remove, so a real film may be less pure, or that solid. IrF5 leaves as fast as its vapour pressure in the model allows at 150 °C in optB88-vdW. That rate is an upper bound, and the pressure can be several powers of ten off, so any etching, onset or end of growth there is unsure. Up to 400 °C the film is etched as IrF4 in only some functionals (375 to 400 °C in RPBE), so that may be their error. Near or below the simulated amounts of B*, DFT's layers rebuild the face or react, so their saturation is unsure, and a real face may go on reacting.", "rev-vdW-DF2": 573.0, "r²SCAN+rVV10": 648.0, "optB88-vdW": 573.0, "RPBE": 598.0}, {"member": "CH3CH(CH3)OH", "note": "None up to 923 K in rev-vdW-DF2, r²SCAN+rVV10, optB88-vdW and RPBE. Up to 400 °C the film is etched as IrF4 in only some functionals (325 to 400 °C in RPBE), so that may be their error."}, {"member": "CH3CH2I and then H2", "note": "None up to 923 K in rev-vdW-DF2 and RPBE. With shared crowding, 773 K. The cycles already deposit from 798 K in rev-vdW-DF2 (solid C) and 748 K in optB88-vdW (solid C), and only the favouring of that solid keeps this from counting. How much of it would form wasn't calculated. IrF4 leaves as fast as its vapour pressure in the model allows at 50 to 75 °C in r²SCAN+rVV10; 50 °C in optB88-vdW. That rate is an upper bound, and the pressure can be several powers of ten off, so any etching, onset or end of growth there is unsure. Up to 400 °C the film is etched as IrF4 in only some functionals (350 to 400 °C in RPBE), so that may be their error. Whether the film grows up to 400 °C in rev-vdW-DF2 is reversed if a metal atom can join or leave the film with one halogen, as at a kink.", "r²SCAN+rVV10": 823.0, "optB88-vdW": 848.0}, {"member": "CH3CH2OH", "note": "None up to 923 K in rev-vdW-DF2, r²SCAN+rVV10, optB88-vdW and RPBE. The cycles already deposit from 823 K in rev-vdW-DF2 (solid C), 898 K in r²SCAN+rVV10 (solid C) and 798 K in optB88-vdW (solid C), and only the favouring of that solid keeps this from counting. How much of it would form wasn't calculated. IrF4 leaves as fast as its vapour pressure in the model allows at 50 °C in optB88-vdW. That rate is an upper bound, and the pressure can be several powers of ten off, so any etching, onset or end of growth there is unsure. Up to 400 °C the film is etched as IrF4 in only some functionals (375 to 400 °C in RPBE), so that may be their error."}, {"member": "CH3OH", "note": "None up to 923 K in rev-vdW-DF2, r²SCAN+rVV10, optB88-vdW and RPBE. The cycles already deposit from 823 K in rev-vdW-DF2 (solid C), 898 K in r²SCAN+rVV10 (solid C) and 798 K in optB88-vdW (solid C), and only the favouring of that solid keeps this from counting. How much of it would form wasn't calculated. IrF4 leaves as fast as its vapour pressure in the model allows at 50 °C in optB88-vdW. That rate is an upper bound, and the pressure can be several powers of ten off, so any etching, onset or end of growth there is unsure. Up to 400 °C the film is etched as IrF4 in only some functionals (350 to 400 °C in RPBE), so that may be their error. Whether the film grows up to 400 °C in rev-vdW-DF2 is reversed if a metal atom can join or leave the film with one halogen, as at a kink."}, {"member": "H2", "note": "None up to 923 K in RPBE. IrF4 leaves as fast as its vapour pressure in the model allows at 75 °C in r²SCAN+rVV10; 50 °C in optB88-vdW. That rate is an upper bound, and the pressure can be several powers of ten off, so any etching, onset or end of growth there is unsure. Up to 400 °C the film is etched as IrF4 in only some functionals (350 to 400 °C in RPBE), so that may be their error. Whether the film grows up to 400 °C in rev-vdW-DF2 is reversed if a metal atom can join or leave the film with one halogen, as at a kink.", "rev-vdW-DF2": 773.0, "r²SCAN+rVV10": 823.0, "optB88-vdW": 748.0}, {"member": "H2O", "note": "None up to 923 K in rev-vdW-DF2, r²SCAN+rVV10, optB88-vdW and RPBE. Up to 400 °C the film is etched as IrF4 in only some functionals (350 to 400 °C in RPBE), so that may be their error."}, {"member": "HCHO", "note": "None up to 923 K in RPBE. With shared crowding, none. At 500 °C rev-vdW-DF2 favours solid C after HCHO, by 0.54 eV an atom. The model keeps such atoms on top, for another dose to remove, so a real film may be less pure, or that solid. IrF4 leaves as fast as its vapour pressure in the model allows at 75 °C in r²SCAN+rVV10; 50 °C in optB88-vdW. That rate is an upper bound, and the pressure can be several powers of ten off, so any etching, onset or end of growth there is unsure. Up to 400 °C the film is etched as IrF4 in only some functionals (350 to 400 °C in RPBE), so that may be their error. Whether the film grows up to 400 °C in rev-vdW-DF2 is reversed if a metal atom can join or leave the film with one halogen, as at a kink.", "rev-vdW-DF2": 773.0, "r²SCAN+rVV10": 823.0, "optB88-vdW": 748.0}, {"member": "HCOOH", "note": "None up to 923 K in RPBE. IrF4 leaves as fast as its vapour pressure in the model allows at 75 °C in r²SCAN+rVV10; 50 °C in optB88-vdW. That rate is an upper bound, and the pressure can be several powers of ten off, so any etching, onset or end of growth there is unsure. Up to 400 °C the film is etched as IrF4 in only some functionals (350 to 400 °C in RPBE), so that may be their error. Whether the film grows up to 400 °C in rev-vdW-DF2 is reversed if a metal atom can join or leave the film with one halogen, as at a kink.", "rev-vdW-DF2": 773.0, "r²SCAN+rVV10": 823.0, "optB88-vdW": 748.0}, {"member": "HI and then H2", "note": "None up to 923 K in RPBE. IrF4 leaves as fast as its vapour pressure in the model allows at 75 °C in r²SCAN+rVV10; 50 °C in optB88-vdW. That rate is an upper bound, and the pressure can be several powers of ten off, so any etching, onset or end of growth there is unsure. Up to 400 °C the film is etched as IrF4 in only some functionals (350 to 400 °C in RPBE), so that may be their error. Whether the film grows up to 400 °C in rev-vdW-DF2 is reversed if a metal atom can join or leave the film with one halogen, as at a kink.", "rev-vdW-DF2": 773.0, "r²SCAN+rVV10": 823.0, "optB88-vdW": 748.0}, {"member": "N2H4", "note": "None up to 923 K in RPBE. With shared crowding, 823 K. IrF4 leaves as fast as its vapour pressure in the model allows at 75 °C in r²SCAN+rVV10; 50 °C in optB88-vdW. That rate is an upper bound, and the pressure can be several powers of ten off, so any etching, onset or end of growth there is unsure. Up to 400 °C the film is etched as IrF4 in only some functionals (350 to 400 °C in RPBE), so that may be their error. Whether the film grows up to 400 °C in rev-vdW-DF2 is reversed if a metal atom can join or leave the film with one halogen, as at a kink. Near or below the simulated amounts of NH*, DFT's layers rebuild the face or react, so their saturation is unsure, and a real face may go on reacting.", "rev-vdW-DF2": 773.0, "r²SCAN+rVV10": 823.0, "optB88-vdW": 748.0}, {"member": "NH3", "note": "None up to 923 K in RPBE. With shared crowding, 823 K. Up to 400 °C the film is etched as IrF4 in only some functionals (300 to 400 °C in RPBE), so that may be their error. Whether the film grows up to 400 °C in rev-vdW-DF2 is reversed if a metal atom can join or leave the film with one halogen, as at a kink.", "rev-vdW-DF2": 773.0, "r²SCAN+rVV10": 823.0, "optB88-vdW": 748.0}, {"member": "NH3 and then H2", "note": "None up to 923 K in RPBE. IrF4 leaves as fast as its vapour pressure in the model allows at 75 °C in r²SCAN+rVV10; 50 °C in optB88-vdW. That rate is an upper bound, and the pressure can be several powers of ten off, so any etching, onset or end of growth there is unsure. Up to 400 °C the film is etched as IrF4 in only some functionals (350 to 400 °C in RPBE), so that may be their error. Whether the film grows up to 400 °C in rev-vdW-DF2 is reversed if a metal atom can join or leave the film with one halogen, as at a kink.", "rev-vdW-DF2": 773.0, "r²SCAN+rVV10": 823.0, "optB88-vdW": 748.0}, {"member": "Si2H6", "note": "With shared crowding, none. At 375 °C rev-vdW-DF2 favours solid Ir3Si4 after Si2H6, by 1.08 eV an atom. The model keeps such atoms on top, for another dose to remove, so a real film may be less pure, or that solid. Up to 400 °C the film is etched as IrF4 in only some functionals (350 to 400 °C in RPBE), so that may be their error. Near or below the simulated amounts of SiF*, DFT's layers rebuild the face or react, so their saturation is unsure, and a real face may go on reacting.", "rev-vdW-DF2": 598.0, "r²SCAN+rVV10": 673.0, "optB88-vdW": 598.0, "RPBE": 598.0}, {"member": "SiH(CH3)3", "note": "None up to 923 K in rev-vdW-DF2, r²SCAN+rVV10, optB88-vdW and RPBE. With shared crowding, 798 K. The cycles already deposit from 673 K in rev-vdW-DF2 (solid C), 723 K in r²SCAN+rVV10 (solid C) and 648 K in optB88-vdW (solid C), and only the favouring of that solid keeps this from counting. How much of it would form wasn't calculated. Up to 400 °C the film is etched as IrF4 in only some functionals (375 to 400 °C in RPBE), so that may be their error."}, {"member": "SiH4", "note": "With shared crowding, none. At 375 °C rev-vdW-DF2 favours solid Si after SiH4, by 2.37 eV an atom. The model keeps such atoms on top, for another dose to remove, so a real film may be less pure, or that solid. IrF4 or IrF5 leaves as fast as its vapour pressure in the model allows at 100 °C in rev-vdW-DF2; 50 °C in r²SCAN+rVV10. That rate is an upper bound, and the pressure can be several powers of ten off, so any etching, onset or end of growth there is unsure. Up to 400 °C the film is etched as IrF4 in only some functionals (350 to 400 °C in RPBE), so that may be their error.", "rev-vdW-DF2": 598.0, "r²SCAN+rVV10": 673.0, "optB88-vdW": 598.0, "RPBE": 598.0}, {"member": "Zn(C2H5)2", "note": "None up to 923 K in rev-vdW-DF2, r²SCAN+rVV10, optB88-vdW and RPBE. The cycles already deposit from 848 K in rev-vdW-DF2 (solid C), 923 K in r²SCAN+rVV10 (solid C) and 798 K in optB88-vdW (solid C), and only the favouring of that solid keeps this from counting. How much of it would form wasn't calculated. Zn or ZnF2 leaves as fast as its vapour pressure in the model allows at 275 to 350 °C in rev-vdW-DF2; 200 and 425 to 650 °C in r²SCAN+rVV10; 300 to 350 °C in optB88-vdW. That rate is an upper bound, and the pressure can be several powers of ten off, so any etching, onset or end of growth there is unsure. Up to 400 °C the film is etched as IrF4 in only some functionals (375 to 400 °C in RPBE), so that may be their error."}, {"member": "chd", "note": "None up to 923 K in rev-vdW-DF2, r²SCAN+rVV10, optB88-vdW and RPBE. IrF4 leaves as fast as its vapour pressure in the model allows at 50 °C in optB88-vdW. That rate is an upper bound, and the pressure can be several powers of ten off, so any etching, onset or end of growth there is unsure. Up to 400 °C the film is etched as IrF4 in only some functionals (325 to 400 °C in RPBE), so that may be their error."}], "agreement": {"margin": 25.0, "all methods but RPBE": {"on_each_member's_sign": {"agree": 11, "disagree": 0}, "on_each_pair's_order": {"agree": 24, "disagree": 0, "too_close_to_tell": 31}}, "all methods": {"on_each_member's_sign": {"agree": 11, "disagree": 0}, "on_each_pair's_order": {"agree": 24, "disagree": 0, "too_close_to_tell": 31}}, "optB88-vdW against r²SCAN+rVV10": {"on_each_member's_sign": {"agree": 11, "disagree": 0}, "on_each_pair's_order": {"agree": 24, "disagree": 0, "too_close_to_tell": 31}, "mean_difference": -65.9, "mean_absolute_difference_as_percent_of_the_mean_size": 9.0, "mean_absolute_difference_in_changes_between_members_as_percent_of_their_mean_size": 26.0}, "rev-vdW-DF2 against r²SCAN+rVV10": {"on_each_member's_sign": {"agree": 10, "disagree": 0}, "on_each_pair's_order": {"agree": 21, "disagree": 0, "too_close_to_tell": 24}, "mean_difference": -57.5, "mean_absolute_difference_as_percent_of_the_mean_size": 7.4, "mean_absolute_difference_in_changes_between_members_as_percent_of_their_mean_size": 15.6}, "RPBE against r²SCAN+rVV10": {"on_each_member's_sign": {"agree": 3, "disagree": 0}, "on_each_pair's_order": {"agree": 0, "disagree": 0, "too_close_to_tell": 3}, "mean_difference": -66.7, "mean_absolute_difference_as_percent_of_the_mean_size": 10.0, "mean_absolute_difference_in_changes_between_members_as_percent_of_their_mean_size": null}}}, {"quantity": "the width of the film's window of self-limited growth up to 400 °C, in K (25 for each temperature in it)", "methods_and_checks": ["Our own mean-field simulations of thermal ALD on one face of the film, every 25 °C from 50 to 650 °C, with rate constants from plane-wave DFT: rev-vdW-DF2's structures and vibrations, and each functional's single points. Doses are 10 Pa of the precursor for 2 s and 100 Pa of each co-reactant for 10 s. optB88-vdW is close kin to rev-vdW-DF2, and RPBE has no dispersion, which can give a molecule a false barrier to landing. The model has only the film's own surface and buries free carbon only where a quantity says so, so it can miss the decomposition that ends a real window. It assumes that by-products never return, so that an uphill cycle can run, that a dose of Si or B limits itself, and that just one layer of a compound film can react in a cycle, and mixes freely. It also assumes that H and a co-reactant's own species don't crowd the precursor's, though in DFT's layers they do. Many windows rest on that, so a note gives rev-vdW-DF2's value with shared crowding where it differs. Each cycle has its own list of steps, whose choice can change a carbon-bearing precursor's growth hundreds of times, and decide whether there is any. A full layer can jam, since a step's products need their whole size in it, which can give a false lack of growth. Growth can be very sensitive to those sizes: making one residue 7% smaller cut one cycle's a hundredfold, and giving fragments that differ only in H their own sizes, in place of one, moved some onsets by over 200 K, in several functionals alike. Growth counts as the film's where it's near its composition, the precursor doesn't go on depositing with its residues, and no one foreign solid stays favoured, with over one atom a nm² of its foreign elements on the face, through all the doses (in unlimited growth, the precursor's) of the last cycle, or of most of the last ones where they swing. One usually is after some dose, so a real film may be impure. Growth doesn't count as self-limited where a longer dose of the precursor, or of a co-reactant with Al or Zn, was found to raise the deposit steeply, to several layers. All four functionals put every checked deposition from a halide, a carbonyl or RuO4 too far uphill, by about half of its enthalpy's mean size, so a lack of growth, or etching, may be false even where they agree. This model missed our pass mark against published processes (70% of each outcome right, and temperatures within 50 K, better than guessing their median and 75% in order). So did an earlier version, whose cases guided its changes. It ran at its own doses, on flat faces, and is fitted to no case, but wasn't built blind to any. Growth counted, self-limited or not, at any temperature that the paper tried, unless one foreign solid stayed favoured. The figures are rev-vdW-DF2's. Its new cases are too few for a pass. Of 6 processes that grew the metal, it grew it in 3, but all of those are just old cases with one more dose. In 6 that grew an oxide or a nitride, it grew no metal, but nothing else either. For 7 precursors, its temperatures of decomposition were a mean 219 K from the published ones (42% of the absolute temperature; +162 K with its sign), or 120 K (23%; +40 K) if their carbon can become graphite, against 85 K for guessing their median. Many of the published ones are only upper bounds, and one is disputed. On the old cases, which are no test of the changes, it grew the metal in 19 of the 24 that did (RPBE in 4, and rev-vdW-DF2 in 2 if every adsorbate crowds every other), and wrongly in 3 of the 11 that didn't. It was off by 78 K (16%; +58 K) in 18 lowest reported temperatures of growth, against 47 K for guessing, and by 267 K (50%; +255 K) in 8 of decomposition, or 126 K (24%; +37 K) with graphite, against 86 K. Temperatures outside 50 to 650 °C count as those ends, and without graphite 9 of the 15 precursors didn't decompose below 650 °C. Most of the processes that grew the metal burn the ligands of Ru, Rh or Ir, and none confirms the model's growth from a chloride, or of a silicide or an aluminide. The model also missed our pass mark on published processes for Co, Cu, Ni, Pt, W and four nitrides, with no silicide or aluminide among them. They were listed beforehand, but the model was then changed after runs on closely related cycles, and a few weren't calculated. In rev-vdW-DF2 it grew the metal in 13 of 15 that did (7 if every adsorbate crowds every other, and 4 in RPBE), though two of those were only a Cu precursor's own decomposition. The count stayed at 13 until more of nitrogen's steps were added, which made it 14, but that came after these results had been seen, so the gain is no test. It grew the metal in just 2 of 12 more that had been set aside as poorer tests. It grew a conducting nitride in 2 of 10 that did, and only from 450 °C. Of 28 that gave an oxide, another nitride or nothing, it wrongly grew the conductor in 11 (4 with that crowding), and nothing in 14. With O₂ or O₃ as the only co-reactant, all 12 processes of Co, Cu, Ni and W really gave oxides, but it gave the metal in 7. It was off by a mean 122 K (23% of the absolute temperature; +89 K with its sign) in 11 lowest reported temperatures of growth, most of all on the nitrides, against 79 K for guessing their median. In 11 temperatures of decomposition, many only bounds and none on Cu or Ni, it was off by 264 K (51%; +264 K), or 135 K (26%; +84 K) with graphite, against 66 K. Those figures count as 650 °C the 2 that didn't grow below that, and the 7 that didn't decompose (1 with graphite)."], "members": [{"member": "(CH3)2NNH2", "note": "Up to 400 °C the film is etched as IrF4 in only some functionals (325 to 400 °C in RPBE), so that may be their error.", "rev-vdW-DF2": 0.0, "r²SCAN+rVV10": 0.0, "optB88-vdW": 0.0, "RPBE": 0.0}, {"member": "(CH3)3CNH2", "note": "Up to 400 °C the film is etched as IrF4 in only some functionals (325 to 400 °C in RPBE), so that may be their error.", "rev-vdW-DF2": 0.0, "r²SCAN+rVV10": 0.0, "optB88-vdW": 0.0, "RPBE": 0.0}, {"member": "AlH3(N(CH3)3)", "note": "AlF or AlF3 leaves as fast as its vapour pressure in the model allows at 275 and 350 to 475 °C in rev-vdW-DF2; 425 and 500 to 650 °C in r²SCAN+rVV10; 250, 350 and 400 to 550 °C in optB88-vdW; 150 to 250 °C in RPBE. That rate is an upper bound, and the pressure can be several powers of ten off, so any etching, onset or end of growth there is unsure. Up to 400 °C the film is etched as IrF4 in only some functionals (400 °C in RPBE), so that may be their error.", "rev-vdW-DF2": 0.0, "r²SCAN+rVV10": 0.0, "optB88-vdW": 0.0, "RPBE": 0.0}, {"member": "B2H6", "note": "With shared crowding, 50 K. At 350 °C rev-vdW-DF2 favours solid B after B2H6, by 2.83 eV an atom. The model keeps such atoms on top, for another dose to remove, so a real film may be less pure, or that solid. IrF5 leaves as fast as its vapour pressure in the model allows at 150 °C in optB88-vdW. That rate is an upper bound, and the pressure can be several powers of ten off, so any etching, onset or end of growth there is unsure. Up to 400 °C the film is etched as IrF4 in only some functionals (375 to 400 °C in RPBE), so that may be their error. Near or below the simulated amounts of B*, DFT's layers rebuild the face or react, so their saturation is unsure, and a real face may go on reacting.", "rev-vdW-DF2": 125.0, "r²SCAN+rVV10": 50.0, "optB88-vdW": 125.0, "RPBE": 25.0}, {"member": "CH3CH(CH3)OH", "note": "Up to 400 °C the film is etched as IrF4 in only some functionals (325 to 400 °C in RPBE), so that may be their error.", "rev-vdW-DF2": 0.0, "r²SCAN+rVV10": 0.0, "optB88-vdW": 0.0, "RPBE": 0.0}, {"member": "CH3CH2I and then H2", "note": "IrF4 leaves as fast as its vapour pressure in the model allows at 50 to 75 °C in r²SCAN+rVV10; 50 °C in optB88-vdW. That rate is an upper bound, and the pressure can be several powers of ten off, so any etching, onset or end of growth there is unsure. Up to 400 °C the film is etched as IrF4 in only some functionals (350 to 400 °C in RPBE), so that may be their error. Whether the film grows up to 400 °C in rev-vdW-DF2 is reversed if a metal atom can join or leave the film with one halogen, as at a kink.", "rev-vdW-DF2": 0.0, "r²SCAN+rVV10": 0.0, "optB88-vdW": 0.0, "RPBE": 0.0}, {"member": "CH3CH2OH", "note": "IrF4 leaves as fast as its vapour pressure in the model allows at 50 °C in optB88-vdW. That rate is an upper bound, and the pressure can be several powers of ten off, so any etching, onset or end of growth there is unsure. Up to 400 °C the film is etched as IrF4 in only some functionals (375 to 400 °C in RPBE), so that may be their error.", "rev-vdW-DF2": 0.0, "r²SCAN+rVV10": 0.0, "optB88-vdW": 0.0, "RPBE": 0.0}, {"member": "CH3OH", "note": "IrF4 leaves as fast as its vapour pressure in the model allows at 50 °C in optB88-vdW. That rate is an upper bound, and the pressure can be several powers of ten off, so any etching, onset or end of growth there is unsure. Up to 400 °C the film is etched as IrF4 in only some functionals (350 to 400 °C in RPBE), so that may be their error. Whether the film grows up to 400 °C in rev-vdW-DF2 is reversed if a metal atom can join or leave the film with one halogen, as at a kink.", "rev-vdW-DF2": 0.0, "r²SCAN+rVV10": 0.0, "optB88-vdW": 0.0, "RPBE": 0.0}, {"member": "H2", "note": "IrF4 leaves as fast as its vapour pressure in the model allows at 75 °C in r²SCAN+rVV10; 50 °C in optB88-vdW. That rate is an upper bound, and the pressure can be several powers of ten off, so any etching, onset or end of growth there is unsure. Up to 400 °C the film is etched as IrF4 in only some functionals (350 to 400 °C in RPBE), so that may be their error. Whether the film grows up to 400 °C in rev-vdW-DF2 is reversed if a metal atom can join or leave the film with one halogen, as at a kink.", "rev-vdW-DF2": 0.0, "r²SCAN+rVV10": 0.0, "optB88-vdW": 0.0, "RPBE": 0.0}, {"member": "H2O", "note": "Up to 400 °C the film is etched as IrF4 in only some functionals (350 to 400 °C in RPBE), so that may be their error.", "rev-vdW-DF2": 0.0, "r²SCAN+rVV10": 0.0, "optB88-vdW": 0.0, "RPBE": 0.0}, {"member": "HCHO", "note": "IrF4 leaves as fast as its vapour pressure in the model allows at 75 °C in r²SCAN+rVV10; 50 °C in optB88-vdW. That rate is an upper bound, and the pressure can be several powers of ten off, so any etching, onset or end of growth there is unsure. Up to 400 °C the film is etched as IrF4 in only some functionals (350 to 400 °C in RPBE), so that may be their error. Whether the film grows up to 400 °C in rev-vdW-DF2 is reversed if a metal atom can join or leave the film with one halogen, as at a kink.", "rev-vdW-DF2": 0.0, "r²SCAN+rVV10": 0.0, "optB88-vdW": 0.0, "RPBE": 0.0}, {"member": "HCOOH", "note": "IrF4 leaves as fast as its vapour pressure in the model allows at 75 °C in r²SCAN+rVV10; 50 °C in optB88-vdW. That rate is an upper bound, and the pressure can be several powers of ten off, so any etching, onset or end of growth there is unsure. Up to 400 °C the film is etched as IrF4 in only some functionals (350 to 400 °C in RPBE), so that may be their error. Whether the film grows up to 400 °C in rev-vdW-DF2 is reversed if a metal atom can join or leave the film with one halogen, as at a kink.", "rev-vdW-DF2": 0.0, "r²SCAN+rVV10": 0.0, "optB88-vdW": 0.0, "RPBE": 0.0}, {"member": "HI and then H2", "note": "IrF4 leaves as fast as its vapour pressure in the model allows at 75 °C in r²SCAN+rVV10; 50 °C in optB88-vdW. That rate is an upper bound, and the pressure can be several powers of ten off, so any etching, onset or end of growth there is unsure. Up to 400 °C the film is etched as IrF4 in only some functionals (350 to 400 °C in RPBE), so that may be their error. Whether the film grows up to 400 °C in rev-vdW-DF2 is reversed if a metal atom can join or leave the film with one halogen, as at a kink.", "rev-vdW-DF2": 0.0, "r²SCAN+rVV10": 0.0, "optB88-vdW": 0.0, "RPBE": 0.0}, {"member": "N2H4", "note": "IrF4 leaves as fast as its vapour pressure in the model allows at 75 °C in r²SCAN+rVV10; 50 °C in optB88-vdW. That rate is an upper bound, and the pressure can be several powers of ten off, so any etching, onset or end of growth there is unsure. Up to 400 °C the film is etched as IrF4 in only some functionals (350 to 400 °C in RPBE), so that may be their error. Whether the film grows up to 400 °C in rev-vdW-DF2 is reversed if a metal atom can join or leave the film with one halogen, as at a kink. Near or below the simulated amounts of NH*, DFT's layers rebuild the face or react, so their saturation is unsure, and a real face may go on reacting.", "rev-vdW-DF2": 0.0, "r²SCAN+rVV10": 0.0, "optB88-vdW": 0.0, "RPBE": 0.0}, {"member": "NH3", "note": "Up to 400 °C the film is etched as IrF4 in only some functionals (300 to 400 °C in RPBE), so that may be their error. Whether the film grows up to 400 °C in rev-vdW-DF2 is reversed if a metal atom can join or leave the film with one halogen, as at a kink.", "rev-vdW-DF2": 0.0, "r²SCAN+rVV10": 0.0, "optB88-vdW": 0.0, "RPBE": 0.0}, {"member": "NH3 and then H2", "note": "IrF4 leaves as fast as its vapour pressure in the model allows at 75 °C in r²SCAN+rVV10; 50 °C in optB88-vdW. That rate is an upper bound, and the pressure can be several powers of ten off, so any etching, onset or end of growth there is unsure. Up to 400 °C the film is etched as IrF4 in only some functionals (350 to 400 °C in RPBE), so that may be their error. Whether the film grows up to 400 °C in rev-vdW-DF2 is reversed if a metal atom can join or leave the film with one halogen, as at a kink.", "rev-vdW-DF2": 0.0, "r²SCAN+rVV10": 0.0, "optB88-vdW": 0.0, "RPBE": 0.0}, {"member": "Si2H6", "note": "With shared crowding, 0 K. At 375 °C rev-vdW-DF2 favours solid Ir3Si4 after Si2H6, by 1.08 eV an atom. The model keeps such atoms on top, for another dose to remove, so a real film may be less pure, or that solid. Up to 400 °C the film is etched as IrF4 in only some functionals (350 to 400 °C in RPBE), so that may be their error. Near or below the simulated amounts of SiF*, DFT's layers rebuild the face or react, so their saturation is unsure, and a real face may go on reacting.", "rev-vdW-DF2": 100.0, "r²SCAN+rVV10": 25.0, "optB88-vdW": 100.0, "RPBE": 25.0}, {"member": "SiH(CH3)3", "note": "Up to 400 °C the film is etched as IrF4 in only some functionals (375 to 400 °C in RPBE), so that may be their error.", "rev-vdW-DF2": 0.0, "r²SCAN+rVV10": 0.0, "optB88-vdW": 0.0, "RPBE": 0.0}, {"member": "SiH4", "note": "With shared crowding, 0 K. At 375 °C rev-vdW-DF2 favours solid Si after SiH4, by 2.37 eV an atom. The model keeps such atoms on top, for another dose to remove, so a real film may be less pure, or that solid. IrF4 or IrF5 leaves as fast as its vapour pressure in the model allows at 100 °C in rev-vdW-DF2; 50 °C in r²SCAN+rVV10. That rate is an upper bound, and the pressure can be several powers of ten off, so any etching, onset or end of growth there is unsure. Up to 400 °C the film is etched as IrF4 in only some functionals (350 to 400 °C in RPBE), so that may be their error.", "rev-vdW-DF2": 100.0, "r²SCAN+rVV10": 25.0, "optB88-vdW": 100.0, "RPBE": 25.0}, {"member": "Zn(C2H5)2", "note": "Zn or ZnF2 leaves as fast as its vapour pressure in the model allows at 275 to 350 °C in rev-vdW-DF2; 200 and 425 to 650 °C in r²SCAN+rVV10; 300 to 350 °C in optB88-vdW. That rate is an upper bound, and the pressure can be several powers of ten off, so any etching, onset or end of growth there is unsure. Up to 400 °C the film is etched as IrF4 in only some functionals (375 to 400 °C in RPBE), so that may be their error.", "rev-vdW-DF2": 0.0, "r²SCAN+rVV10": 0.0, "optB88-vdW": 0.0, "RPBE": 0.0}, {"member": "chd", "note": "IrF4 leaves as fast as its vapour pressure in the model allows at 50 °C in optB88-vdW. That rate is an upper bound, and the pressure can be several powers of ten off, so any etching, onset or end of growth there is unsure. Up to 400 °C the film is etched as IrF4 in only some functionals (325 to 400 °C in RPBE), so that may be their error.", "rev-vdW-DF2": 0.0, "r²SCAN+rVV10": 0.0, "optB88-vdW": 0.0, "RPBE": 0.0}], "agreement": {"margin": 25.0, "all methods but RPBE": {"on_each_member's_sign": {"agree": 1, "disagree": 0, "too_close_to_tell": 20}, "on_each_pair's_order": {"agree": 18, "disagree": 0, "too_close_to_tell": 192}}, "all methods": {"on_each_member's_sign": {"agree": 0, "disagree": 0, "too_close_to_tell": 21}, "on_each_pair's_order": {"agree": 0, "disagree": 0, "too_close_to_tell": 210}}, "r²SCAN+rVV10 against rev-vdW-DF2": {"on_each_member's_sign": {"agree": 1, "disagree": 0, "too_close_to_tell": 20}, "on_each_pair's_order": {"agree": 18, "disagree": 0, "too_close_to_tell": 192}, "mean_difference": -10.7, "mean_absolute_difference_as_percent_of_the_mean_size": null, "mean_absolute_difference_in_changes_between_members_as_percent_of_their_mean_size": 68.6}, "optB88-vdW against rev-vdW-DF2": {"on_each_member's_sign": {"agree": 3, "disagree": 0, "too_close_to_tell": 18}, "on_each_pair's_order": {"agree": 54, "disagree": 0, "too_close_to_tell": 156}, "mean_difference": 0.0, "mean_absolute_difference_as_percent_of_the_mean_size": null, "mean_absolute_difference_in_changes_between_members_as_percent_of_their_mean_size": 0.0}, "RPBE against rev-vdW-DF2": {"on_each_member's_sign": {"agree": 0, "disagree": 0, "too_close_to_tell": 21}, "on_each_pair's_order": {"agree": 0, "disagree": 0, "too_close_to_tell": 210}, "mean_difference": -11.9, "mean_absolute_difference_as_percent_of_the_mean_size": null, "mean_absolute_difference_in_changes_between_members_as_percent_of_their_mean_size": 77.1}}}]}